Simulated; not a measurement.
{"formula": "Fr3CuF6", "space_group": "P-1", "property": "relaxed structure and formation energy", "method": {"name": "r²SCAN", "program": "dft", "known_error": "On oxides and halides in our tests, it missed measured formation enthalpies by 0.07 eV per atom and volumes by 1% on average."}, "notes": ["DFT took every step of the relaxation. No distortion of lower symmetry was looked for, except any that an order of spins or orbitals brings, so the crystal may be unstable against one.", "The values with spin–orbit coupling rest on a further run, with no atom moved and the spins started along c. All the others leave it out.", "The hull is built from a list of measured and predicted phases of these elements, in the same method. Most of those were relaxed by a learned potential and then loosely by DFT, which in a few left the potential's cell as it was.", "A label such as Fr1 counts that element's sites, in the structure's order.", "The formation energy is relative to bcc Fr (a calculated form, as the solid has never been made), fcc Cu and F₂ molecules.", "Our list of phases has no other structure of this formula, so none was compared.", "Nearly all the compounds of Fr from which the hull is built are copies of like elements' compounds, so a missing competing phase is likelier than usual.", "Francium has no stable isotope, so this crystal is radioactive.", "Its gap is called direct or indirect in the zone of the magnetic cell, which is twice as large as the crystal's primitive cell and folds its bands.", "With spin–orbit coupling a gap in r²SCAN is usually too narrow, so it needn't be nearer the real one than the gap without.", "r²SCAN can choose the wrong magnetic order, or give one to a crystal that really has none."], "caution": "Some of these results are doubtful; see the notes after them.", "structure": {"cell": {"a": 6.684, "b": 6.698, "c": 6.721, "alpha": 60.65, "beta": 60.5, "gamma": 60.4}, "sites": [["Fr", "1a", 0, 0, 0], ["Fr", "2i", 0.2493, 0.2514, 0.2527], ["Cu", "1h", 0.5, 0.5, 0.5], ["F", "2i", 0.2795, 0.7058, 0.322], ["F", "2i", 0.3021, 0.6707, 0.7271], ["F", "2i", 0.3201, 0.2814, 0.6871]], "relaxed_in": "r²SCAN", "before_relaxation": {"source": "a guess, made by putting other elements into another crystal's structure, with its cell estimated from like compounds, by learned potentials and a fit to DFT's volumes", "space_group": "P-1", "cell": {"a": 6.62, "b": 6.634, "c": 6.771, "alpha": 61.55, "beta": 60.98, "gamma": 60.93}, "sites": [["Fr", "1a", 0, 0, 0], ["Fr", "2i", 0.2452, 0.2528, 0.2585], ["Cu", "1h", 0.5, 0.5, 0.5], ["F", "2i", 0.2669, 0.7123, 0.3169], ["F", "2i", 0.2973, 0.6764, 0.7282], ["F", "2i", 0.3172, 0.277, 0.6863]]}}, "values": {"formation_energy_eV_per_atom": -2.495, "energy_above_hull_meV_per_atom": 0, "band_gap_eV": 2.26, "gap_is_direct": true, "least_direct_gap_eV": 2.26, "density_g_per_cm3": 6.53, "volume_Å3_per_atom": 21.52, "magnetic_order": "antiferromagnetic", "kind_of_order_is_decided_in_this_method": true, "net_moment_μB_per_formula_unit": 0.0, "formation_energy_with_spin_orbit_eV_per_atom": -2.498, "band_gap_with_spin_orbit_eV": 2.14, "dimensions_of_bonding": 3, "is_polar": false, "nearest_neighbours_Å": {"Cu–F": 1.9, "Fr–F": 2.87}, "neighbours": {"Fr1": "6 F at 2.87 Å [FrF₆ octahedron]", "Fr2": "12 F at 3.24 to 3.61 Å [distorted FrF₁₂ cuboctahedron]", "Cu": "6 F at 1.90 Å [CuF₆ octahedron]", "F1": "1 Cu at 1.90 Å and 5 Fr (1 at 2.87 and 4 at 3.26 to 3.57 Å)", "F2": "1 Cu at 1.90 Å and 5 Fr (1 at 2.87 and 4 at 3.24 to 3.61 Å)", "F3": "1 Cu at 1.90 Å and 5 Fr (1 at 2.87 and 4 at 3.28 to 3.52 Å)"}, "lowest_mixture_of_other_formulas": [{"formula": "Fr2CuF5", "space_group": "P4/mmm", "share_of_atoms": 0.8, "formation_energy_eV_per_atom": -2.389, "structure_is_by_analogy": true}, {"formula": "FrF", "space_group": "Fm-3m", "share_of_atoms": 0.2, "formation_energy_eV_per_atom": -2.761, "structure_is_by_analogy": true}], "energy_above_that_mixture_meV_per_atom": -32}, "notes_on_the_results": {"notes": ["The relaxed crystal is itself among the listed phases, one built by analogy with a form of Cs₃CuF₆.", "Without a U, the gap in r²SCAN of a compound with moments on an open d shell can be several times too narrow."]}, "run_times": {"relaxation_and_ground_state": ["The learned potential PET-MAD, first guess at the structure, which DFT may not use (10 atoms): 20 s on 4 vCPUs (Intel Xeon).", "r²SCAN single point, 20 runs (10 atoms): from 9 s (3×3×3 k-mesh, light settings) to 78 s (48 k-points, spin-polarised) on 4 vCPUs (Intel Xeon), summing to 13 min.", "r²SCAN single point, 16 runs (spin-polarised): from 10 s (20 atoms, 18 k-points, light settings) to 74 s (10 atoms, 6×6×6 k-mesh) on 16 vCPUs (Intel Xeon), summing to 5.3 min.", "r²SCAN relaxation, unconverged (10 atoms, 80 k-points, spin-polarised, 30 steps): 8.6 min on 16 vCPUs (Intel Xeon).", "r²SCAN relaxation, 6 runs (spin-polarised): from 58 s (10 atoms, 3×3×3 k-mesh, 5 steps) to 4.2 min (20 atoms, 24 k-points, 15 steps) on 16 vCPUs (Intel Xeon), summing to 12 min.", "r²SCAN single point with band energies, 4 runs (20 atoms, spin-polarised): from 30 s (18 k-points, bands at 14 k-points) to 4.8 min (108 k-points, bands at 126 k-points) on 16 vCPUs (Intel Xeon), summing to 8.5 min.", "r²SCAN+SOC single point with band energies, 2 runs (20 atoms, 18 k-points): 4.3 min (bands at 14 k-points) and 50 min (with a search for the band edges over many further k-points) on 16 vCPUs (Intel Xeon).", "Together these used 24 vCPU-hours."]}}